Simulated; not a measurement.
{"material": "amorphous As₂₀Ge₁₂Si₉Se₃₉.₅Te₁₉.₅", "family": "chalcogenide glasses", "design": {"Ge": 12, "As": 20, "Sb": 0, "Si": 9, "Ga": 0, "chalcogens": {"Se": 67, "Te": 33}}, "nominal_atomic_percent": {"As": 20, "Ge": 12, "Si": 9, "Se": 39.53, "Te": 19.47}, "method": "One small cell of this glass, which a learned potential quenched from the melt. r²SCAN-D3 in the DFT code relaxed the atoms without spin, in a cell whose volume the potential had set, and HSE06 was run on the result. A gap lies between a cell's highest filled and lowest empty levels at Γ. The gap without tail states leaves about four orbitals per hundred atoms out of each band. The formation energy is from the elements' crystals, with no correction. The quench is many orders of magnitude faster than any real melt's, and the glass has no hydrogen or pores, so a deposited film may be denser or lighter. This composition may crystallise or unmix when it is really melted. In tests r²SCAN-D3 lowered the potential's resting cells by 20 to 75 meV/atom, so the potential's structures are approximate.", "check_against_measurements": "None of these values has been checked against measurements.", "atoms_in_the_cell": {"As": 16, "Ge": 10, "Se": 32, "Si": 8, "Te": 16}, "shows_crystalline_order": false, "formation_energy_ev_per_atom": -0.092, "r2scan_gap_ev": 0.844, "r2scan_gap_without_tail_states_ev": 1.4, "hse06_gap_ev": 1.208, "hse06_gap_without_tail_states_ev": 1.851, "relaxation": {"converged": true, "steps": 21, "energy_change_ev": -2.81, "largest_force_left_ev_per_angstrom": 0.043}, "structure_from_the_learned_potential": {"cubic_cell_side_angstrom": 13.804, "positions_angstrom": {"As": [[3.183, 4.565, 6.974], [11.085, 13.041, 11.203], [5.324, 7.291, 9.364], [9.609, 4.653, 0.285], [3.843, 11.073, 8.102], [5.095, 2.103, 0.042], [6.034, 10.202, 7.325], [4.247, 9.798, 4.007], [2.896, 2.866, 12.814], [10.915, 13.121, 13.695], [0.413, 9.218, 3.156], [6.913, 13.075, 9.292], [0.648, 12.419, 12.493], [9.523, 8.598, 13.045], [2.44, 9.916, 0.168], [2.987, 7.528, 0.842]], "Ge": [[0.291, 2.917, 7.306], [8.875, 1.203, 6.694], [6.787, 2.436, 2.997], [4.951, 10.697, 11.364], [9.917, 3.654, 3.515], [0.631, 1.548, 1.224], [5.725, 0.061, 5.945], [8.84, 10.666, 6.457], [4.74, 7.87, 2.526], [10.429, 9.017, 3.6]], "Se": [[7.271, 10.138, 11.114], [9.082, 5.594, 2.441], [12.435, 8.64, 8.357], [10.981, 0.184, 3.698], [11.193, 9.132, 11.355], [8.092, 3.143, 5.013], [12.863, 11.832, 0.435], [1.358, 4.05, 5.498], [1.739, 3.648, 0.973], [9.355, 10.772, 2.0], [11.261, 10.779, 5.236], [11.625, 7.176, 4.928], [8.84, 7.877, 8.483], [5.951, 11.277, 3.183], [8.18, 8.428, 4.492], [2.077, 0.026, 0.056], [1.38, 7.087, 2.564], [9.778, 1.185, 10.707], [6.701, 8.196, 1.188], [13.013, 0.909, 6.64], [7.955, 13.014, 5.433], [4.533, 11.057, 13.647], [12.142, 3.8, 4.391], [5.717, 3.989, 1.466], [4.569, 12.73, 10.009], [8.079, 0.967, 1.572], [7.578, 12.776, 12.946], [9.926, 11.464, 8.569], [1.984, 6.213, 8.298], [0.805, 0.854, 3.489], [13.574, 4.515, 10.835], [3.714, 12.6, 6.232]], "Si": [[10.141, 1.704, 2.2], [7.527, 9.692, 2.705], [7.686, 0.417, 11.311], [1.867, 4.683, 9.978], [10.434, 9.356, 9.214], [12.364, 8.937, 6.103], [12.653, 1.549, 4.465], [6.96, 9.009, 9.162]], "Te": [[12.298, 4.247, 8.622], [2.493, 2.498, 8.763], [5.073, 7.8, 6.728], [6.451, 2.623, 11.666], [11.881, 1.826, 0.247], [12.119, 5.465, 0.35], [3.449, 8.772, 10.484], [13.382, 0.463, 10.965], [3.544, 5.204, 11.771], [1.019, 9.267, 5.713], [8.6, 6.254, 12.262], [6.409, 1.568, 8.022], [11.633, 8.115, 0.845], [4.678, 1.287, 3.927], [5.014, 5.885, 4.128], [2.288, 11.026, 2.601]]}}, "structure_relaxed_by_dft": {"cubic_cell_side_angstrom": 13.804, "positions_angstrom": {"As": [[3.21, 4.426, 6.534], [10.811, 12.813, 11.31], [5.469, 7.298, 9.27], [9.822, 4.848, 13.689], [4.086, 11.196, 8.447], [5.113, 2.243, 13.682], [6.366, 10.59, 7.713], [3.942, 9.67, 4.373], [2.903, 2.686, 12.58], [10.752, 12.874, 0.045], [0.327, 9.287, 3.439], [6.881, 13.414, 9.519], [0.563, 11.811, 12.331], [10.062, 9.047, 13.137], [2.78, 9.632, 0.325], [2.953, 7.274, 1.205]], "Ge": [[0.168, 2.914, 6.946], [9.272, 1.312, 5.995], [6.438, 2.573, 3.104], [5.219, 10.495, 11.644], [9.829, 3.674, 3.225], [0.421, 0.803, 0.575], [5.675, 0.362, 6.267], [9.004, 10.783, 6.268], [4.438, 7.619, 3.067], [10.678, 9.329, 3.297]], "Se": [[7.505, 10.027, 11.323], [9.26, 5.63, 2.105], [12.511, 8.688, 8.31], [10.516, 0.285, 3.868], [11.572, 9.372, 11.244], [8.028, 3.411, 4.854], [12.832, 11.782, 0.469], [1.403, 3.844, 5.101], [1.75, 2.913, 0.809], [8.786, 10.749, 2.008], [11.378, 11.071, 5.319], [12.313, 7.527, 4.712], [8.993, 7.987, 8.577], [5.963, 10.82, 3.958], [8.844, 8.209, 4.589], [2.277, 13.101, 13.35], [1.08, 7.107, 2.683], [9.873, 1.15, 10.638], [6.46, 7.725, 1.867], [12.962, 0.822, 6.407], [7.736, 13.265, 5.42], [4.994, 10.57, 0.166], [12.047, 3.683, 4.12], [5.43, 4.038, 1.473], [4.656, 12.655, 10.45], [7.537, 0.924, 1.76], [7.68, 12.964, 13.016], [9.883, 11.557, 8.544], [2.246, 6.204, 7.9], [0.501, 0.562, 3.144], [13.199, 5.048, 10.067], [3.783, 12.759, 6.651]], "Si": [[9.656, 1.598, 2.123], [7.503, 9.33, 3.113], [7.775, 0.687, 11.465], [1.615, 4.782, 9.592], [10.585, 9.532, 9.195], [12.551, 9.25, 6.124], [12.565, 1.399, 4.218], [7.102, 9.029, 9.329]], "Te": [[12.292, 4.747, 7.693], [1.925, 2.395, 8.789], [5.468, 8.256, 6.812], [6.767, 2.999, 11.809], [11.335, 1.662, 0.317], [12.351, 5.492, 13.561], [3.671, 8.656, 10.651], [13.223, 13.745, 10.972], [2.948, 5.183, 11.684], [1.149, 9.901, 5.871], [8.659, 6.894, 12.565], [6.08, 1.797, 8.394], [12.019, 8.025, 0.762], [4.426, 1.537, 4.333], [4.794, 5.588, 4.698], [2.418, 10.929, 2.564]]}}, "run_times": ["a learned potential's quench at 0.5 K/ps in LAMMPS, 4 melts to a run, 4 runs (400 atoms): 5,273 to 7,049 s each on 4 vCPUs (AMD EPYC).", "a learned potential's quench of 6 small cells in LAMMPS (81 atoms): 262 s on 4 vCPUs (AMD EPYC).", "r²SCAN-D3 relaxation, 6 runs (78 to 82 atoms): 150 to 410 s each on 16 vCPUs (Intel Xeon).", "r²SCAN-D3 single point, 6 runs (78 to 82 atoms): 10 to 32 s each on 16 vCPUs (AMD EPYC, Intel Xeon).", "HSE06 single point, 6 runs (78 to 82 atoms): 28 to 80 s each on 16 vCPUs (AMD EPYC, Intel Xeon)."]}